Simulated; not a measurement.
{"interface": "coincidence interface of tetragonal MoSi2(110) with bcc Ta(110)", "series": ["Clean interfaces of tetragonal MoSi2(110) with liners and caps", "Clean interfaces of conductors with bcc Ta(110)"], "method": "Plane-wave PAW r²SCAN in our DFT code, at 0 K, with a smooth cutoff centred on 450 eV. The cell is a superlattice of 164 atoms and 106 Å², with no vacuum. The wire, MoSi2, has its own lattice, and its partner is strained to fit. The atoms and the period were relaxed with 3×2 k-points in the plane and 0.25 eV of Gaussian smearing. The works are from single points with 5×4 k-points and 0.2 eV, extrapolated to no smearing, each with a search for lower electronic states, magnetic ones included. The superlattice's k-points are staggered along z on purpose, for which our DFT code can warn of an asymmetric mesh. A parted cell has 13 Å of vacuum and a dipole correction, and was shaken and relaxed, with the atoms at the superlattice's second interface held. No reconstruction of a bare face was searched for. r²SCAN+rVV10, PBEsol and RPBE are single points on those structures, scaled to their own volumes of MoSi2.", "search": "The learned potentials PET-MAD-XS and PET-MAD proposed forms of a slab, in three independent searches. They made 106 relaxations and 192 short anneals, over translations of one crystal and over the number of MoSi2 formula units at the interface. DFT's low forms then had 8 anneals of 20 ps on another learned potential. The orientation and the partner's termination were chosen, and not searched. The interface was kept sharp, so mixing and reaction weren't tried. The wire's termination was chosen too, and it kept its formula, though a real interface may be richer in one of its elements. r²SCAN relaxed 10 of the forms. The lowest (on the finer mesh, where several were close), or a more symmetric one within 0.03 eV of it, was closed into the superlattice, whose second interface is as cut. That was relaxed again when shaken. Nothing there was over 0.05 eV lower.", "known_errors": "On the same structures of nine interfaces with small repeats and no magnetic metal, two of them with compound wires, VASP's r²SCAN (with rVV10 for one), on other k-points, gave works of separation within 0.05 J/m², and within 1.4%, of our DFT code's. In 12 interfaces with elemental wires that were drawn at random, and in five on SiO2, further anneals of twice the length, from another seed, found no form over 0.05 eV lower. No conductor's thickness was tested. A real liner is often amorphous, off its formula, oxidised or mixed with the wire, and a small cell has no widely spaced misfit dislocations.", "lab_check": "This sort missed its lab check, of works of adhesion. Differences between pairs were off by 1.35 J/m², or 143% of their measured size. Ours was the weakest of the one to three interfaces that we calculated for a pair. Those are at 0 K, and their bare faces can be far more reactive than real ones, while most measurements were made hot.", "works": {"about": "The work of adhesion parts the two materials, and leaves a perfect face of MoSi2. It's also the work of separation. The last work parts the wire itself, and leaves its 18 nearest atoms in the cell on the partner, in the nearest minimum.", "work_of_adhesion_J_m2": {"r²SCAN": 4.39, "r²SCAN+rVV10": 4.97, "PBEsol": 4.54, "RPBE": 3.81}, "work_of_parting_within_the_wire_J_m2": {"r²SCAN": 3.89, "r²SCAN+rVV10": 4.46, "PBEsol": 4.3, "RPBE": 3.43}, "weaker_cut_by_the_works_of_separation_and_of_parting": {"within the wire": ["r²SCAN", "r²SCAN+rVV10", "PBEsol", "RPBE"]}}, "r²SCAN": {"surface_cells_of_wire_and_partner": [3, 7], "angle_between_their_shortest_lattice_vectors_deg": 24.7, "wire_strain_percent": 0, "partner_principal_strains_percent": [1.4, -3.1], "wire_thickness_A": 13.6, "partner_thickness_A": 9.4, "wire_atoms_in_a_full_layer": 18, "wire_atoms_added_at_the_interface": 0, "wires_outer_layers": [{"atoms": 18, "spacing_from_the_partners_first_layer_A": 2.33}], "pairs_across_the_interface": {"Mo-Ta": {"shortest_A": 2.72, "within_3.89_A": {"pairs_per_nm2": 18.8, "mean_A": 3.07}}, "Si-Ta": {"shortest_A": 2.63, "within_3.37_A": {"pairs_per_nm2": 26.4, "mean_A": 2.77}}}, "layers": {"the wire's first layer": {"Mo": {"atoms": 6, "bader_charge_e": -0.01, "range_of_heights_A": 0.06}, "Si": {"atoms": 12, "bader_charge_e": -0.34, "range_of_heights_A": 0.08}}, "the partner's first layer": {"Ta": {"atoms": 14, "bader_charge_e": 0.26, "range_of_heights_A": 0.11}}, "the wire's middle": {"Mo": {"atoms": 12, "bader_charge_e": 0.16}, "Si": {"atoms": 24, "bader_charge_e": -0.08}}, "the partner's middle": {"Ta": {"atoms": 28, "bader_charge_e": 0.02}}}, "work_functions_of_the_bare_faces_eV": {"wire": 4.1, "partner, as strained": 4.86}, "with_more_or_fewer_of_the_wires_atoms": {"about": "These are on the relaxations' mesh, with atoms taken from or given to bulk MoSi2. The search's slabs have only about 8 Å of the wire, with a free face, and could slide and rebuild.", "lowest_slab_found_by_atoms_added_eV": {"-3": 3.85, "0": 0.0, "+3": 7.92, "+15": 2.4, "+18": 0.38, "+21": 8.68}}}, "structure": {"about": "The superlattice's repeat, relaxed in r²SCAN, in Å. The interface is at z = 11.53, with the wire below it, and x is the wire's [-111].", "cell": [[2.269, -3.918, 0.0], [9.013, 7.837, 0.0], [0.0, 0.0, 23.066]], "atoms": ["Mo 5.328 -0.834 1.291", "Si 5.311 1.796 1.297", "Si 3.076 0.454 1.297", "Si 5.308 4.409 1.320", "Si 3.079 -2.159 1.320", "Mo 7.564 3.101 1.322", "Mo 0.823 -0.851 1.322", "Si 9.831 4.393 1.331", "Si 7.569 5.694 1.331", "Mo 4.194 1.125 3.574", "Si 6.441 -0.189 3.576", "Si 4.215 -1.479 3.576", "Si 6.455 2.436 3.577", "Si 1.932 -0.186 3.577", "Si 8.709 6.357 3.580", "Si 8.691 3.730 3.580", "Mo 6.437 5.043 3.584", "Mo 1.950 -2.793 3.584", "Mo 7.572 3.084 5.839", "Mo 0.815 -0.834 5.839", "Si 9.844 4.398 5.843", "Si 7.557 5.689 5.843", "Si 5.320 4.396 5.845", "Si 3.067 -2.145 5.845", "Si 5.306 1.770 5.846", "Si 3.081 0.480 5.846", "Mo 5.328 -0.834 5.849", "Si 8.697 6.352 8.092", "Si 8.704 3.735 8.092", "Mo 6.429 5.060 8.101", "Mo 1.958 -2.810 8.101", "Si 6.443 2.450 8.103", "Si 1.944 -0.200 8.103", "Si 6.446 -0.163 8.126", "Si 4.211 -1.505 8.126", "Mo 4.194 1.125 8.132", "Mo 7.549 3.144 10.283", "Mo 0.838 -0.894 10.283", "Mo 5.328 -0.834 10.342", "Si 9.861 4.318 10.367", "Si 7.540 5.768 10.367", "Si 5.306 1.818 10.385", "Si 3.081 0.432 10.385", "Si 5.263 4.537 10.445", "Si 3.124 -2.287 10.445", "Ta 8.700 5.043 12.652", "Ta 8.405 2.159 12.674", "Ta 2.252 -3.827 12.674", "Ta 2.610 -1.012 12.686", "Ta 5.778 3.262 12.686", "Ta 2.886 1.717 12.762", "Ta 5.501 0.533 12.762", "Ta 10.133 5.897 15.064", "Ta 7.268 4.190 15.064", "Ta 9.835 3.084 15.088", "Ta 4.022 -0.275 15.091", "Ta 4.365 2.525 15.091", "Ta 1.440 0.860 15.097", "Ta 6.947 1.390 15.097", "Ta 2.575 -1.099 17.392", "Ta 5.812 3.349 17.392", "Ta 2.887 1.684 17.398", "Ta 5.500 0.566 17.398", "Ta 8.700 5.043 17.402", "Ta 11.268 3.938 17.426", "Ta 8.402 2.231 17.426", "Ta 4.021 -0.243 19.727", "Ta 4.366 2.493 19.727", "Ta 1.475 0.948 19.803", "Ta 6.912 1.302 19.803", "Ta 7.270 4.118 19.816", "Ta 1.117 -1.868 19.816", "Ta 9.835 3.084 19.837", "Si 6.397 2.578 22.044", "Si 1.990 -0.328 22.044", "Si 6.441 -0.141 22.104", "Si 4.216 -1.528 22.104", "Si 8.726 6.277 22.122", "Si 8.674 3.809 22.122", "Mo 4.194 1.125 22.148", "Mo 6.415 5.104 22.207", "Mo 1.973 -2.854 22.207"]}, "run_times": ["search for the interface's forms with the learned potentials PET-MAD-XS and PET-MAD, 3 runs (128 atoms): 693 to 1,272 s each on 16 vCPUs (AMD EPYC, Intel Xeon).", "r²SCAN relaxation of a bulk crystal, in our DFT code, 2 runs (2 to 6 atoms): 9 to 17 s each on 8 vCPUs (AMD EPYC).", "r²SCAN relaxation, in our DFT code, 4 runs (125 to 131 atoms): 133 to 316 s each on 16 vCPUs (AMD EPYC).", "r²SCAN relaxation, in our DFT code, 10 runs (128 to 164 atoms): 12 to 29 s each on one H200.", "anneals by molecular dynamics, and relaxations with a learned potential, and not DFT, 2 runs (128 to 146 atoms): 443 to 491 s each on one shared H100.", "r²SCAN single point, in our DFT code, 5 runs (128 to 164 atoms): 12 to 110 s each on one H200.", "search for the second interface's translation with the learned potential PET-MAD (164 atoms): 44 s on 8 vCPUs (Intel Xeon).", "r²SCAN+rVV10 relaxation of a bulk crystal, in our DFT code (6 atoms): 21 s on 8 vCPUs (AMD EPYC).", "r²SCAN+rVV10 single point, in our DFT code, 2 runs (164 atoms): 55 to 81 s each on one H200.", "PBEsol relaxation of a bulk crystal, in our DFT code (6 atoms): 20 s on 8 vCPUs (AMD EPYC).", "PBEsol single point, in our DFT code (164 atoms): 36 s on one H100.", "RPBE relaxation of a bulk crystal, in our DFT code (6 atoms): 16 s on 8 vCPUs (AMD EPYC).", "RPBE single point, in our DFT code, 2 runs (164 atoms): 42 to 48 s each on one H200.", "r²SCAN relaxation, in our DFT code (164 atoms): 17 s on one H100.", "r²SCAN+rVV10 single point, in our DFT code (164 atoms): 127 s on one H100.", "PBEsol single point, in our DFT code, 2 runs (164 atoms): 43 to 65 s each on one H200.", "RPBE single point, in our DFT code (164 atoms): 76 s on one H100."]}